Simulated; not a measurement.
{"series": "Guests on Al's site in InAl3P4 (P-43m)", "what_changes": "the guest", "about": "These values are gathered from the members' own records, and the series may have further members that aren't given here. A pair of members is compared in the methods that have both. The methods disagree on it if two put it in opposite orders, each by more than any stated margin, and it's otherwise too close to tell if one is within that margin. Signs are counted likewise. A percentage is null where the mean size is within the margin. Agreement between methods doesn't show that they're right.", "quantities": [{"quantity": "the donor level, at which it stops being positive, in eV below the conduction-band bottom", "methods_and_checks": ["Each member is one guest atom in a supercell at one k-point, corrected for the cell's size, and usually by a larger cell in r²SCAN, which in narrow gaps has four. With VASP its structures were searched for in PBEsol and relaxed in r²SCAN, with rVV10 where that is named. The hybrids HSE06 and DD-RSH-CAM, in our DFT code, start mainly from those and from each other's, and r²SCAN's levels are set against HSE06's band edges, so the three aren't independent. Spin–orbit coupling is left out. Where an element has several sites, members may be on different ones. A value that isn't settled is left out, and the members' own records have further doubts. On 104 measured levels r²SCAN was 14% of the gap off on average, which passed our mark. It missed on 3d metals on a site and in Ge. On 105 measured levels HSE06 was 13% of the gap off on average, which passed our mark. It missed on 3d metals on a site, on interstitials and in Ge. On 98 measured levels DD-RSH-CAM was 16% of the gap off on average, which passed our mark. It missed on 3d metals on a site, on interstitials, in Ge, on single acceptors, on interstitial hydrogen and on 3d metals. The tests of the method as it's run here weren't blind: the calculation, and our rules for which values count, were refined after results on those cases had been seen, though nothing was fitted to them. In earlier blind tests against measurement, all three passed our mark on hydrogen and missed it on single donors, and r²SCAN passed it on 3d metals and missed it on single acceptors. A level in the gap is never negative, so the tally of signs says nothing here."], "members": [{"member": "Li", "note": "It is (+2/0) in HSE06 and DD-RSH-CAM. It isn't settled in r²SCAN.", "HSE06": 2.1, "DD-RSH-CAM": 2.13}, {"member": "Be", "note": "None was found in r²SCAN and HSE06. It isn't settled in DD-RSH-CAM."}, {"member": "B", "note": "None was found in each method."}, {"member": "C", "r²SCAN": 0.93, "HSE06": 0.8, "DD-RSH-CAM": 0.89}, {"member": "Na", "r²SCAN": 2.14, "HSE06": 2.26, "DD-RSH-CAM": 2.31}, {"member": "Mg", "note": "None is counted, though there may be one, in each method. It has no larger supercell."}, {"member": "Si", "note": "A hydrogen-like model gives it in r²SCAN and HSE06. It isn't settled in DD-RSH-CAM.", "r²SCAN": 0.08, "HSE06": 0.08}, {"member": "Ca", "note": "None is counted, though there may be one, in r²SCAN and HSE06. It isn't settled in DD-RSH-CAM."}, {"member": "Sc", "note": "None was found in each method."}, {"member": "Ti", "r²SCAN": 1.25, "HSE06": 1.6, "DD-RSH-CAM": 1.87}, {"member": "V", "note": "None was found in DD-RSH-CAM.", "r²SCAN": 1.91, "HSE06": 2.28}, {"member": "Cr", "r²SCAN": 1.76, "HSE06": 2.12, "DD-RSH-CAM": 2.47}, {"member": "Mn", "r²SCAN": 1.95, "HSE06": 2.21, "DD-RSH-CAM": 2.33}, {"member": "Fe", "note": "None was found in HSE06 and DD-RSH-CAM. It has no larger supercell.", "r²SCAN": 2.31}, {"member": "Co", "r²SCAN": 1.97, "HSE06": 2.28, "DD-RSH-CAM": 2.45}, {"member": "Ni", "note": "None was found in HSE06.", "r²SCAN": 2.15, "DD-RSH-CAM": 2.5}, {"member": "Cu", "note": "None was found in HSE06 and DD-RSH-CAM. It has no larger supercell.", "r²SCAN": 2.31}, {"member": "Zn", "note": "It isn't settled in HSE06 and DD-RSH-CAM.", "r²SCAN": 2.22}, {"member": "Ga", "note": "None was found in each method."}, {"member": "Ge", "note": "It isn't settled in r²SCAN.", "HSE06": 0.3, "DD-RSH-CAM": 0.34}, {"member": "Sr", "note": "None was found in r²SCAN.", "HSE06": 2.36, "DD-RSH-CAM": 2.39}, {"member": "Y", "note": "None was found in each method."}, {"member": "Zr", "note": "It rests on a trapped carrier's orbital in r²SCAN.", "r²SCAN": 0.82, "HSE06": 0.77, "DD-RSH-CAM": 0.84}, {"member": "Nb", "r²SCAN": 1.29, "HSE06": 1.38, "DD-RSH-CAM": 1.48}, {"member": "Mo", "r²SCAN": 1.02, "HSE06": 1.2, "DD-RSH-CAM": 1.31}, {"member": "Ru", "r²SCAN": 1.34, "HSE06": 1.48, "DD-RSH-CAM": 1.59}, {"member": "Rh", "r²SCAN": 1.59, "HSE06": 1.75, "DD-RSH-CAM": 1.81}, {"member": "Pd", "r²SCAN": 1.75, "HSE06": 1.88, "DD-RSH-CAM": 1.95}, {"member": "Ag", "r²SCAN": 2.08, "HSE06": 2.26, "DD-RSH-CAM": 2.32}, {"member": "Cd", "note": "None is counted, though there may be one, in r²SCAN.", "HSE06": 2.28, "DD-RSH-CAM": 2.31}, {"member": "Sn", "note": "It isn't settled in r²SCAN and HSE06.", "DD-RSH-CAM": 0.19}, {"member": "Sb", "r²SCAN": 0.85, "HSE06": 0.85, "DD-RSH-CAM": 0.89}, {"member": "Ba", "note": "It is (+2/0) in HSE06. It isn't settled in r²SCAN.", "HSE06": 2.07, "DD-RSH-CAM": 2.12}, {"member": "La", "note": "HSE06 isn't given the part of the larger supercell's change that it has already gained.", "r²SCAN": 2.18, "HSE06": 2.36, "DD-RSH-CAM": 2.4}, {"member": "Ce", "note": "None was found in HSE06 and DD-RSH-CAM.", "r²SCAN": 1.83}, {"member": "Gd", "note": "None was found in each method. Its 4f electrons are held in the core."}, {"member": "Er", "note": "None was found in each method. Its 4f electrons are held in the core."}, {"member": "Hf", "note": "It rests on a trapped carrier's orbital in r²SCAN.", "r²SCAN": 0.57, "HSE06": 0.46, "DD-RSH-CAM": 0.53}, {"member": "Ta", "r²SCAN": 1.03, "HSE06": 1.08, "DD-RSH-CAM": 1.17}, {"member": "W", "r²SCAN": 0.83, "HSE06": 0.97, "DD-RSH-CAM": 1.05}, {"member": "Re", "r²SCAN": 1.39, "HSE06": 1.47, "DD-RSH-CAM": 1.54}, {"member": "Ir", "r²SCAN": 1.45, "HSE06": 1.59, "DD-RSH-CAM": 1.65}, {"member": "Pt", "r²SCAN": 1.62, "HSE06": 1.73, "DD-RSH-CAM": 1.79}, {"member": "Au", "r²SCAN": 1.98, "HSE06": 2.12, "DD-RSH-CAM": 2.19}, {"member": "Pb", "note": "It isn't settled in r²SCAN.", "HSE06": 0.7, "DD-RSH-CAM": 0.72}, {"member": "Bi", "r²SCAN": 1.24, "HSE06": 1.25, "DD-RSH-CAM": 1.27}], "agreement": {"margin": 0.05, "all methods": {"on_each_member's_sign": {"agree": 32, "disagree": 0}, "on_each_pair's_order": {"agree": 418, "disagree": 17, "too_close_to_tell": 41}}, "DD-RSH-CAM against HSE06": {"on_each_member's_sign": {"agree": 29, "disagree": 0}, "on_each_pair's_order": {"agree": 372, "disagree": 9, "too_close_to_tell": 25}, "mean_difference": 0.0838, "mean_absolute_difference_as_percent_of_the_mean_size": 5.3, "mean_absolute_difference_in_changes_between_members_as_percent_of_their_mean_size": 9.0}, "r²SCAN against HSE06": {"on_each_member's_sign": {"agree": 25, "disagree": 0}, "on_each_pair's_order": {"agree": 267, "disagree": 4, "too_close_to_tell": 29}, "mean_difference": -0.128, "mean_absolute_difference_as_percent_of_the_mean_size": 9.9, "mean_absolute_difference_in_changes_between_members_as_percent_of_their_mean_size": 20.7}}}, {"quantity": "the acceptor level, at which it turns negative, in eV above the valence-band top", "methods_and_checks": ["Each member is one guest atom in a supercell at one k-point, corrected for the cell's size, and usually by a larger cell in r²SCAN, which in narrow gaps has four. With VASP its structures were searched for in PBEsol and relaxed in r²SCAN, with rVV10 where that is named. The hybrids HSE06 and DD-RSH-CAM, in our DFT code, start mainly from those and from each other's, and r²SCAN's levels are set against HSE06's band edges, so the three aren't independent. Spin–orbit coupling is left out. Where an element has several sites, members may be on different ones. A value that isn't settled is left out, and the members' own records have further doubts. On 104 measured levels r²SCAN was 14% of the gap off on average, which passed our mark. It missed on 3d metals on a site and in Ge. On 105 measured levels HSE06 was 13% of the gap off on average, which passed our mark. It missed on 3d metals on a site, on interstitials and in Ge. On 98 measured levels DD-RSH-CAM was 16% of the gap off on average, which passed our mark. It missed on 3d metals on a site, on interstitials, in Ge, on single acceptors, on interstitial hydrogen and on 3d metals. The tests of the method as it's run here weren't blind: the calculation, and our rules for which values count, were refined after results on those cases had been seen, though nothing was fitted to them. In earlier blind tests against measurement, all three passed our mark on hydrogen and missed it on single donors, and r²SCAN passed it on 3d metals and missed it on single acceptors. A level in the gap is never negative, so the tally of signs says nothing here."], "members": [{"member": "Li", "note": "It isn't settled in r²SCAN.", "HSE06": 0.43, "DD-RSH-CAM": 0.56}, {"member": "Be", "note": "It is probably shallower than is given in r²SCAN. A spread carrier makes it less sure in HSE06. It isn't settled in DD-RSH-CAM.", "r²SCAN": 0.17, "HSE06": 0.26}, {"member": "B", "note": "None was found in each method."}, {"member": "C", "r²SCAN": 1.83, "HSE06": 1.77, "DD-RSH-CAM": 1.9}, {"member": "Na", "note": "It isn't settled in r²SCAN.", "HSE06": 0.66, "DD-RSH-CAM": 0.78}, {"member": "Mg", "note": "A hydrogen-like model gives it in HSE06. It isn't settled in r²SCAN. It has no larger supercell.", "HSE06": 0.14, "DD-RSH-CAM": 0.2}, {"member": "Si", "note": "None was found in r²SCAN and HSE06. It isn't settled in DD-RSH-CAM."}, {"member": "Ca", "note": "It rests on a trapped carrier's orbital in r²SCAN. It isn't settled in DD-RSH-CAM.", "r²SCAN": 0.53, "HSE06": 0.36}, {"member": "Sc", "note": "None was found in each method."}, {"member": "Ti", "r²SCAN": 2.07, "HSE06": 1.99, "DD-RSH-CAM": 2.01}, {"member": "V", "r²SCAN": 1.99, "HSE06": 1.81, "DD-RSH-CAM": 1.76}, {"member": "Cr", "r²SCAN": 1.54, "HSE06": 1.27, "DD-RSH-CAM": 1.05}, {"member": "Mn", "r²SCAN": 0.84, "HSE06": 0.54, "DD-RSH-CAM": 0.47}, {"member": "Fe", "note": "It has no larger supercell.", "r²SCAN": 1.33, "HSE06": 0.95, "DD-RSH-CAM": 1.08}, {"member": "Co", "r²SCAN": 0.74, "HSE06": 0.38, "DD-RSH-CAM": 0.35}, {"member": "Ni", "r²SCAN": 1.0, "HSE06": 0.59, "DD-RSH-CAM": 0.38}, {"member": "Cu", "note": "It isn't settled in r²SCAN. It has no larger supercell.", "HSE06": 0.6, "DD-RSH-CAM": 0.36}, {"member": "Zn", "note": "It is probably shallower than is given in r²SCAN. A spread carrier makes it less sure in HSE06. It isn't settled in DD-RSH-CAM.", "r²SCAN": 0.2, "HSE06": 0.3}, {"member": "Ga", "note": "None was found in each method."}, {"member": "Ge", "note": "None is counted, though there may be one, in r²SCAN and HSE06.", "DD-RSH-CAM": 2.54}, {"member": "Sr", "r²SCAN": 0.75, "HSE06": 0.65, "DD-RSH-CAM": 0.77}, {"member": "Y", "note": "None was found in each method."}, {"member": "Zr", "note": "None is counted, though there may be one, in each method."}, {"member": "Nb", "r²SCAN": 2.38, "HSE06": 2.31, "DD-RSH-CAM": 2.4}, {"member": "Mo", "r²SCAN": 2.13, "HSE06": 2.03, "DD-RSH-CAM": 2.09}, {"member": "Ru", "r²SCAN": 1.82, "HSE06": 1.71, "DD-RSH-CAM": 1.71}, {"member": "Rh", "r²SCAN": 1.6, "HSE06": 1.49, "DD-RSH-CAM": 1.35}, {"member": "Pd", "r²SCAN": 1.15, "HSE06": 1.03, "DD-RSH-CAM": 1.07}, {"member": "Ag", "note": "It isn't settled in r²SCAN.", "HSE06": 0.76, "DD-RSH-CAM": 0.87}, {"member": "Cd", "note": "It rests on a trapped carrier's orbital in r²SCAN.", "r²SCAN": 0.4, "HSE06": 0.31, "DD-RSH-CAM": 0.43}, {"member": "Sn", "note": "None is counted, though there may be one, in each method."}, {"member": "Sb", "r²SCAN": 2.37, "HSE06": 2.33, "DD-RSH-CAM": 2.4}, {"member": "Ba", "note": "It rests on a trapped carrier's orbital in r²SCAN.", "r²SCAN": 1.08, "HSE06": 0.92, "DD-RSH-CAM": 1.05}, {"member": "La", "note": "None was found in each method. HSE06 isn't given the part of the larger supercell's change that it has already gained."}, {"member": "Ce", "note": "None was found in each method."}, {"member": "Gd", "note": "None was found in each method. Its 4f electrons are held in the core."}, {"member": "Er", "note": "None was found in each method. Its 4f electrons are held in the core."}, {"member": "Hf", "note": "None is counted, though there may be one, in each method."}, {"member": "Ta", "note": "None was found in r²SCAN and HSE06.", "DD-RSH-CAM": 2.49}, {"member": "W", "r²SCAN": 2.13, "HSE06": 2.19, "DD-RSH-CAM": 2.27}, {"member": "Re", "r²SCAN": 2.1, "HSE06": 2.05, "DD-RSH-CAM": 2.14}, {"member": "Ir", "r²SCAN": 1.67, "HSE06": 1.61, "DD-RSH-CAM": 1.68}, {"member": "Pt", "r²SCAN": 1.36, "HSE06": 1.24, "DD-RSH-CAM": 1.32}, {"member": "Au", "r²SCAN": 1.03, "HSE06": 0.91, "DD-RSH-CAM": 1.0}, {"member": "Pb", "note": "It isn't settled in r²SCAN.", "HSE06": 2.12, "DD-RSH-CAM": 2.24}, {"member": "Bi", "note": "None was found in each method."}], "agreement": {"margin": 0.05, "all methods": {"on_each_member's_sign": {"agree": 31, "disagree": 0}, "on_each_pair's_order": {"agree": 400, "disagree": 12, "too_close_to_tell": 35}}, "DD-RSH-CAM against HSE06": {"on_each_member's_sign": {"agree": 28, "disagree": 0}, "on_each_pair's_order": {"agree": 345, "disagree": 6, "too_close_to_tell": 27}, "mean_difference": 0.0321, "mean_absolute_difference_as_percent_of_the_mean_size": 8.1, "mean_absolute_difference_in_changes_between_members_as_percent_of_their_mean_size": 14.5}, "r²SCAN against HSE06": {"on_each_member's_sign": {"agree": 25, "disagree": 0}, "on_each_pair's_order": {"agree": 276, "disagree": 3, "too_close_to_tell": 21}, "mean_difference": 0.128, "mean_absolute_difference_as_percent_of_the_mean_size": 12.0, "mean_absolute_difference_in_changes_between_members_as_percent_of_their_mean_size": 17.6}}}, {"quantity": "formation energy from the elements at 0 K, with the Fermi level in mid-gap, in eV", "methods_and_checks": ["The guest comes from its element at 0 K, and any atom that it replaces returns to its own, so no compound limits their chemical potentials. The Fermi level is in the middle of HSE06's gap, and each method has its own lowest charge there. The elements have r²SCAN's structures and magnetic orders in each method, but for weak moments and moves worth under 0.05 eV, and any change that r²SCAN found in a larger supercell is added in each. Unless it's noted otherwise, the r²SCAN and rev-vdW-DF2 values are VASP's, shifted by our DFT code's difference from it on single points in r²SCAN. The HSE06 value comes from the same code and supercells as its levels, with no dispersion forces. The rev-vdW-DF2 value comes from single points in VASP on r²SCAN's structures and spins, at each charge within 0.5 eV of the lowest in r²SCAN. HSE06's and rev-vdW-DF2's formation energies haven't been checked against measurements."], "members": [{"member": "Li", "r²SCAN": 1.93, "HSE06": 1.98, "rev-vdW-DF2": 1.72}, {"member": "Be", "r²SCAN": 1.12, "HSE06": 1.11, "rev-vdW-DF2": 0.87}, {"member": "B", "r²SCAN": 2.17, "HSE06": 2.18, "rev-vdW-DF2": 1.86}, {"member": "C", "r²SCAN": 5.34, "HSE06": 5.38, "rev-vdW-DF2": 4.8}, {"member": "Na", "r²SCAN": 2.98, "HSE06": 3.12, "rev-vdW-DF2": 2.96}, {"member": "Mg", "note": "It has no larger supercell.", "r²SCAN": 0.54, "HSE06": 0.6, "rev-vdW-DF2": 0.54}, {"member": "Si", "r²SCAN": 1.22, "HSE06": 1.23, "rev-vdW-DF2": 1.16}, {"member": "Ca", "r²SCAN": 0.69, "HSE06": 0.79, "rev-vdW-DF2": 0.74}, {"member": "Sc", "note": "HSE06's value rests on elemental Sc, and a hybrid is poorly suited to a metal with partly filled d bands.", "r²SCAN": -0.47, "HSE06": -0.51, "rev-vdW-DF2": -0.23}, {"member": "Ti", "note": "The charge in mid-gap is 0 in r²SCAN, 0 in HSE06, +1 in rev-vdW-DF2. HSE06's value rests on elemental Ti, and a hybrid is poorly suited to a metal with partly filled d bands.", "r²SCAN": 0.68, "HSE06": 0.45, "rev-vdW-DF2": 0.91}, {"member": "V", "note": "HSE06's value rests on elemental V, and a hybrid is poorly suited to a metal with partly filled d bands.", "r²SCAN": 1.11, "HSE06": 0.55, "rev-vdW-DF2": 1.66}, {"member": "Cr", "note": "HSE06's value rests on elemental Cr, and a hybrid is poorly suited to a magnetic metal.", "r²SCAN": 1.81, "HSE06": 1.73, "rev-vdW-DF2": 2.08}, {"member": "Mn", "note": "HSE06's value rests on elemental Mn, and a hybrid is poorly suited to a magnetic metal.", "r²SCAN": 1.04, "HSE06": 0.47, "rev-vdW-DF2": 1.69}, {"member": "Fe", "note": "The charge in mid-gap is 0 in r²SCAN, −1 in HSE06, 0 in rev-vdW-DF2. HSE06's value rests on elemental Fe, and a hybrid is poorly suited to a magnetic metal. It has no larger supercell.", "r²SCAN": 2.08, "HSE06": 1.49, "rev-vdW-DF2": 2.37}, {"member": "Co", "note": "HSE06's value rests on elemental Co, and a hybrid is poorly suited to a magnetic metal.", "r²SCAN": 1.99, "HSE06": 1.2, "rev-vdW-DF2": 2.34}, {"member": "Ni", "note": "HSE06's value rests on elemental Ni, and a hybrid is poorly suited to a magnetic metal.", "r²SCAN": 2.25, "HSE06": 1.73, "rev-vdW-DF2": 2.34}, {"member": "Cu", "note": "It has no larger supercell.", "r²SCAN": 2.54, "HSE06": 2.64}, {"member": "Zn", "r²SCAN": 1.05, "rev-vdW-DF2": 1.01}, {"member": "Ga", "r²SCAN": 0.49, "HSE06": 0.47, "rev-vdW-DF2": 0.53}, {"member": "Ge", "r²SCAN": 1.58, "HSE06": 1.56, "rev-vdW-DF2": 1.5}, {"member": "Sr", "r²SCAN": 1.38, "HSE06": 1.45, "rev-vdW-DF2": 1.44}, {"member": "Y", "note": "HSE06's value rests on elemental Y, and a hybrid is poorly suited to a metal with partly filled d bands.", "r²SCAN": -0.3, "HSE06": -0.31, "rev-vdW-DF2": -0.03}, {"member": "Zr", "note": "HSE06's value rests on elemental Zr, and a hybrid is poorly suited to a metal with partly filled d bands.", "r²SCAN": 0.46, "HSE06": 0.57, "rev-vdW-DF2": 0.77}, {"member": "Nb", "note": "The charge in mid-gap is 0 in r²SCAN, 0 in HSE06, +1 in rev-vdW-DF2. HSE06's value rests on elemental Nb, and a hybrid is poorly suited to a metal with partly filled d bands.", "r²SCAN": 1.93, "HSE06": 1.91, "rev-vdW-DF2": 2.35}, {"member": "Mo", "note": "HSE06's value rests on elemental Mo, and a hybrid is poorly suited to a metal with partly filled d bands.", "r²SCAN": 2.77, "HSE06": 2.9, "rev-vdW-DF2": 3.15}, {"member": "Ru", "note": "HSE06's value rests on elemental Ru, and a hybrid is poorly suited to a metal with partly filled d bands.", "r²SCAN": 2.61, "HSE06": 2.38, "rev-vdW-DF2": 2.72}, {"member": "Rh", "note": "HSE06's value rests on elemental Rh, and a hybrid is poorly suited to a metal with partly filled d bands.", "r²SCAN": 2.34, "HSE06": 2.08, "rev-vdW-DF2": 2.27}, {"member": "Pd", "note": "The charge in mid-gap is −1 in r²SCAN, −1 in HSE06, 0 in rev-vdW-DF2. HSE06's value rests on elemental Pd, and a hybrid is poorly suited to a metal with partly filled d bands.", "r²SCAN": 2.68, "HSE06": 2.47, "rev-vdW-DF2": 2.55}, {"member": "Ag", "r²SCAN": 3.12, "HSE06": 3.21}, {"member": "Cd", "r²SCAN": 1.54, "HSE06": 1.56, "rev-vdW-DF2": 1.58}, {"member": "Sn", "r²SCAN": 1.46, "HSE06": 1.46, "rev-vdW-DF2": 1.48}, {"member": "Sb", "r²SCAN": 3.08, "HSE06": 3.14, "rev-vdW-DF2": 2.99}, {"member": "Ba", "r²SCAN": 2.11, "HSE06": 2.15, "rev-vdW-DF2": 2.08}, {"member": "La", "note": "HSE06's value rests on elemental La, and a hybrid is poorly suited to a metal with partly filled d bands. HSE06 isn't given the part of the larger supercell's change that it has already gained.", "r²SCAN": 0.24, "HSE06": 0.23, "rev-vdW-DF2": 0.59}, {"member": "Ce", "note": "HSE06's value rests on elemental Ce, and a hybrid is poorly suited to a metal with partly filled d bands.", "r²SCAN": 0.34, "HSE06": -0.5, "rev-vdW-DF2": 1.03}, {"member": "Gd", "note": "The 4f electrons of Gd are held in the core, in the metal too, which may move all these values alike by some tenths of an eV. Its 4f electrons are held in the core.", "r²SCAN": -0.16, "HSE06": -0.15, "rev-vdW-DF2": 0.18}, {"member": "Er", "note": "The 4f electrons of Er are held in the core, in the metal too, which may move all these values alike by some tenths of an eV. Its 4f electrons are held in the core.", "r²SCAN": -0.31, "HSE06": -0.28, "rev-vdW-DF2": 0.04}, {"member": "Hf", "note": "HSE06's value rests on elemental Hf, and a hybrid is poorly suited to a metal with partly filled d bands.", "r²SCAN": 0.49, "HSE06": 0.59, "rev-vdW-DF2": 0.79}, {"member": "Ta", "note": "HSE06's value rests on elemental Ta, and a hybrid is poorly suited to a metal with partly filled d bands.", "r²SCAN": 2.29, "HSE06": 2.35, "rev-vdW-DF2": 2.58}, {"member": "W", "note": "HSE06's value rests on elemental W, and a hybrid is poorly suited to a metal with partly filled d bands.", "r²SCAN": 3.4, "HSE06": 3.6, "rev-vdW-DF2": 3.65}, {"member": "Re", "note": "HSE06's value rests on elemental Re, and a hybrid is poorly suited to a metal with partly filled d bands.", "r²SCAN": 3.38, "HSE06": 3.4, "rev-vdW-DF2": 3.49}, {"member": "Ir", "note": "HSE06's value rests on elemental Ir, and a hybrid is poorly suited to a metal with partly filled d bands.", "r²SCAN": 2.58, "HSE06": 2.48, "rev-vdW-DF2": 2.54}, {"member": "Pt", "note": "HSE06's value rests on elemental Pt, and a hybrid is poorly suited to a metal with partly filled d bands.", "r²SCAN": 2.4, "HSE06": 2.33, "rev-vdW-DF2": 2.32}, {"member": "Au", "r²SCAN": 2.89, "HSE06": 2.95, "rev-vdW-DF2": 2.75}, {"member": "Pb", "HSE06": 2.34}, {"member": "Bi", "r²SCAN": 3.12, "HSE06": 3.19, "rev-vdW-DF2": 2.96}], "agreement": {"margin": 0.1, "all methods": {"on_each_member's_sign": {"agree": 41, "disagree": 2, "too_close_to_tell": 2}, "on_each_pair's_order": {"agree": 845, "disagree": 57, "too_close_to_tell": 86}}, "HSE06 against r²SCAN": {"on_each_member's_sign": {"agree": 43, "disagree": 1}, "on_each_pair's_order": {"agree": 857, "disagree": 22, "too_close_to_tell": 67}, "mean_difference": -0.0818, "mean_absolute_difference_as_percent_of_the_mean_size": 8.5, "mean_absolute_difference_in_changes_between_members_as_percent_of_their_mean_size": 17.5}, "rev-vdW-DF2 against r²SCAN": {"on_each_member's_sign": {"agree": 40, "disagree": 1, "too_close_to_tell": 2}, "on_each_pair's_order": {"agree": 807, "disagree": 27, "too_close_to_tell": 69}, "mean_difference": 0.112, "mean_absolute_difference_as_percent_of_the_mean_size": 12.4, "mean_absolute_difference_in_changes_between_members_as_percent_of_their_mean_size": 21.1}}}, {"quantity": "its charge with the Fermi level in mid-gap", "methods_and_checks": ["Each member is one guest atom in a supercell at one k-point, corrected for the cell's size, and usually by a larger cell in r²SCAN, which in narrow gaps has four. With VASP its structures were searched for in PBEsol and relaxed in r²SCAN, with rVV10 where that is named. The hybrids HSE06 and DD-RSH-CAM, in our DFT code, start mainly from those and from each other's, and r²SCAN's levels are set against HSE06's band edges, so the three aren't independent. Spin–orbit coupling is left out. Where an element has several sites, members may be on different ones. A value that isn't settled is left out, and the members' own records have further doubts. On 104 measured levels r²SCAN was 14% of the gap off on average, which passed our mark. It missed on 3d metals on a site and in Ge. On 105 measured levels HSE06 was 13% of the gap off on average, which passed our mark. It missed on 3d metals on a site, on interstitials and in Ge. On 98 measured levels DD-RSH-CAM was 16% of the gap off on average, which passed our mark. It missed on 3d metals on a site, on interstitials, in Ge, on single acceptors, on interstitial hydrogen and on 3d metals. The tests of the method as it's run here weren't blind: the calculation, and our rules for which values count, were refined after results on those cases had been seen, though nothing was fitted to them. In earlier blind tests against measurement, all three passed our mark on hydrogen and missed it on single donors, and r²SCAN passed it on 3d metals and missed it on single acceptors. In the tallies, a charge of 0 or two equal charges count as too close to tell."], "members": [{"member": "Li", "r²SCAN": -2.0, "HSE06": -2.0, "DD-RSH-CAM": -2.0}, {"member": "Be", "r²SCAN": -1.0, "HSE06": -1.0}, {"member": "B", "r²SCAN": 0.0, "HSE06": 0.0, "DD-RSH-CAM": 0.0}, {"member": "C", "r²SCAN": 1.0, "HSE06": 1.0, "DD-RSH-CAM": 1.0}, {"member": "Na", "r²SCAN": -2.0, "HSE06": -2.0, "DD-RSH-CAM": -2.0}, {"member": "Mg", "note": "It has no larger supercell.", "r²SCAN": -1.0, "HSE06": -1.0, "DD-RSH-CAM": -1.0}, {"member": "Si", "r²SCAN": 1.0, "HSE06": 1.0}, {"member": "Ca", "r²SCAN": -1.0, "HSE06": -1.0}, {"member": "Sc", "r²SCAN": 0.0, "HSE06": 0.0, "DD-RSH-CAM": 0.0}, {"member": "Ti", "r²SCAN": 0.0, "HSE06": 0.0, "DD-RSH-CAM": 0.0}, {"member": "V", "r²SCAN": 0.0, "HSE06": 0.0, "DD-RSH-CAM": 0.0}, {"member": "Cr", "r²SCAN": 0.0, "HSE06": 0.0, "DD-RSH-CAM": -1.0}, {"member": "Mn", "r²SCAN": -1.0, "HSE06": -1.0, "DD-RSH-CAM": -1.0}, {"member": "Fe", "note": "It has no larger supercell.", "r²SCAN": 0.0, "HSE06": -1.0, "DD-RSH-CAM": -1.0}, {"member": "Co", "r²SCAN": -1.0, "HSE06": -1.0, "DD-RSH-CAM": -1.0}, {"member": "Ni", "r²SCAN": -1.0, "HSE06": -1.0, "DD-RSH-CAM": -1.0}, {"member": "Cu", "note": "It has no larger supercell.", "r²SCAN": -1.0, "HSE06": -1.0, "DD-RSH-CAM": -1.0}, {"member": "Zn", "r²SCAN": -1.0}, {"member": "Ga", "r²SCAN": 0.0, "HSE06": 0.0, "DD-RSH-CAM": 0.0}, {"member": "Ge", "r²SCAN": 1.0, "HSE06": 1.0, "DD-RSH-CAM": 1.0}, {"member": "Sr", "r²SCAN": -1.0, "HSE06": -1.0, "DD-RSH-CAM": -1.0}, {"member": "Y", "r²SCAN": 0.0, "HSE06": 0.0, "DD-RSH-CAM": 0.0}, {"member": "Zr", "r²SCAN": 1.0, "HSE06": 1.0, "DD-RSH-CAM": 1.0}, {"member": "Nb", "r²SCAN": 0.0, "HSE06": 0.0, "DD-RSH-CAM": 0.0}, {"member": "Mo", "r²SCAN": 1.0, "HSE06": 1.0, "DD-RSH-CAM": 0.0}, {"member": "Ru", "r²SCAN": 0.0, "HSE06": 0.0, "DD-RSH-CAM": 0.0}, {"member": "Rh", "r²SCAN": 0.0, "HSE06": 0.0, "DD-RSH-CAM": 0.0}, {"member": "Pd", "r²SCAN": -1.0, "HSE06": -1.0, "DD-RSH-CAM": -1.0}, {"member": "Ag", "r²SCAN": -1.0, "HSE06": -1.0, "DD-RSH-CAM": -1.0}, {"member": "Cd", "r²SCAN": -1.0, "HSE06": -1.0, "DD-RSH-CAM": -1.0}, {"member": "Sn", "r²SCAN": 1.0, "HSE06": 1.0, "DD-RSH-CAM": 1.0}, {"member": "Sb", "r²SCAN": 1.0, "HSE06": 1.0, "DD-RSH-CAM": 2.0}, {"member": "Ba", "r²SCAN": -1.0, "HSE06": -1.0, "DD-RSH-CAM": -1.0}, {"member": "La", "note": "HSE06 isn't given the part of the larger supercell's change that it has already gained.", "r²SCAN": 0.0, "HSE06": 0.0, "DD-RSH-CAM": 0.0}, {"member": "Ce", "r²SCAN": 0.0, "HSE06": 0.0, "DD-RSH-CAM": 0.0}, {"member": "Gd", "note": "Its 4f electrons are held in the core.", "r²SCAN": 0.0, "HSE06": 0.0, "DD-RSH-CAM": 0.0}, {"member": "Er", "note": "Its 4f electrons are held in the core.", "r²SCAN": 0.0, "HSE06": 0.0, "DD-RSH-CAM": 0.0}, {"member": "Hf", "r²SCAN": 1.0, "HSE06": 1.0, "DD-RSH-CAM": 1.0}, {"member": "Ta", "r²SCAN": 1.0, "HSE06": 1.0, "DD-RSH-CAM": 1.0}, {"member": "W", "r²SCAN": 1.0, "HSE06": 1.0, "DD-RSH-CAM": 1.0}, {"member": "Re", "r²SCAN": 0.0, "HSE06": 0.0, "DD-RSH-CAM": 0.0}, {"member": "Ir", "r²SCAN": 0.0, "HSE06": 0.0, "DD-RSH-CAM": 0.0}, {"member": "Pt", "r²SCAN": 0.0, "HSE06": 0.0, "DD-RSH-CAM": 0.0}, {"member": "Au", "r²SCAN": -1.0, "HSE06": -1.0, "DD-RSH-CAM": -1.0}, {"member": "Pb", "HSE06": 1.0, "DD-RSH-CAM": 1.0}, {"member": "Bi", "r²SCAN": 0.0, "HSE06": 0.0, "DD-RSH-CAM": 1.0}], "agreement": {"all methods": {"on_each_member's_sign": {"agree": 25, "disagree": 0, "too_close_to_tell": 20}, "on_each_pair's_order": {"agree": 634, "disagree": 1, "too_close_to_tell": 352}}, "HSE06 against r²SCAN": {"on_each_member's_sign": {"agree": 25, "disagree": 0, "too_close_to_tell": 19}, "on_each_pair's_order": {"agree": 638, "disagree": 0, "too_close_to_tell": 308}, "mean_difference": -0.0227, "mean_absolute_difference_as_percent_of_the_mean_size": 3.7, "mean_absolute_difference_in_changes_between_members_as_percent_of_their_mean_size": 5.0}, "DD-RSH-CAM against r²SCAN": {"on_each_member's_sign": {"agree": 21, "disagree": 0, "too_close_to_tell": 20}, "on_each_pair's_order": {"agree": 511, "disagree": 1, "too_close_to_tell": 308}, "mean_difference": -0.0244, "mean_absolute_difference_as_percent_of_the_mean_size": 20.8, "mean_absolute_difference_in_changes_between_members_as_percent_of_their_mean_size": 26.3}}}, {"quantity": "the distance from the guest to its nearest atom at that charge, in Å", "methods_and_checks": ["It is VASP's, in the first supercell, after a search in PBEsol, and wasn't checked against measurement. Each functional relaxes from the last one's structure, and stops once it's predicted to gain under 8 meV more (16 in r²SCAN, after its first step), so distances may be a few hundredths of an Å off its own minimum, or still the last one's."], "members": [{"member": "Li", "r²SCAN": 2.41}, {"member": "Be", "r²SCAN": 2.23}, {"member": "B", "r²SCAN": 2.07}, {"member": "C", "r²SCAN": 1.98}, {"member": "Na", "r²SCAN": 2.61}, {"member": "Mg", "note": "It has no larger supercell.", "r²SCAN": 2.49}, {"member": "Si", "r²SCAN": 2.29}, {"member": "Ca", "r²SCAN": 2.7}, {"member": "Sc", "r²SCAN": 2.54}, {"member": "Ti", "r²SCAN": 2.45}, {"member": "V", "r²SCAN": 2.4}, {"member": "Cr", "r²SCAN": 2.38}, {"member": "Mn", "r²SCAN": 2.44}, {"member": "Fe", "note": "It has no larger supercell.", "r²SCAN": 2.36}, {"member": "Co", "r²SCAN": 2.33}, {"member": "Ni", "r²SCAN": 2.3}, {"member": "Cu", "note": "It has no larger supercell.", "r²SCAN": 2.33}, {"member": "Zn", "r²SCAN": 2.37}, {"member": "Ga", "r²SCAN": 2.39}, {"member": "Ge", "r²SCAN": 2.37}, {"member": "Sr", "r²SCAN": 2.81}, {"member": "Y", "r²SCAN": 2.64}, {"member": "Zr", "r²SCAN": 2.53}, {"member": "Nb", "r²SCAN": 2.48}, {"member": "Mo", "r²SCAN": 2.39}, {"member": "Ru", "r²SCAN": 2.31}, {"member": "Rh", "r²SCAN": 2.32}, {"member": "Pd", "r²SCAN": 2.39}, {"member": "Ag", "r²SCAN": 2.47}, {"member": "Cd", "r²SCAN": 2.54}, {"member": "Sn", "r²SCAN": 2.52}, {"member": "Sb", "r²SCAN": 2.59}, {"member": "Ba", "r²SCAN": 2.91}, {"member": "La", "note": "HSE06 isn't given the part of the larger supercell's change that it has already gained.", "r²SCAN": 2.78}, {"member": "Ce", "r²SCAN": 2.76}, {"member": "Gd", "note": "Its 4f electrons are held in the core.", "r²SCAN": 2.66}, {"member": "Er", "note": "Its 4f electrons are held in the core.", "r²SCAN": 2.62}, {"member": "Hf", "r²SCAN": 2.49}, {"member": "Ta", "r²SCAN": 2.44}, {"member": "W", "r²SCAN": 2.38}, {"member": "Re", "r²SCAN": 2.32}, {"member": "Ir", "r²SCAN": 2.31}, {"member": "Pt", "r²SCAN": 2.35}, {"member": "Au", "r²SCAN": 2.45}, {"member": "Bi", "r²SCAN": 2.72}]}]}